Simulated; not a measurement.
{"material": "perovskite CaTiO₃ with 6 Sr for Ca and 6 Hf for Ti in 8 formula units, with its cations in a quasi-random order, stress-free", "wanted": "its energy against competing phases", "series": ["perovskite ATiO₃ with 6 Sr for A and 6 Hf for Ti in 8 formula units, with its cations in a quasi-random order, stress-free: A changes", "perovskite CaTiO₃ with 6 Sr for Ca and 6 M for Ti in 8 formula units, with its cations in a quasi-random order, stress-free: M changes", "perovskite CaTiO₃ with 6 Sr for Ca in 8 formula units, made neutral, with its cations in a quasi-random order, stress-free: what makes it neutral changes", "perovskite CaTiO₃ with n times 1 Sr for Ca and 1 Hf for Ti, with its cations in a quasi-random order, stress-free: the share changes", "perovskite CaTiO₃ with 6 M for Ca and 6 Hf for Ti in 8 formula units, with its cations in a quasi-random order, stress-free: M changes"], "method": "Plane-wave PAW DFT in VASP 6.6.1 (a patched build, r10), at 0 K and without spin, in a neutral periodic cell, Ca₂Sr₆Ti₂Hf₆O₂₄. It has a cutoff of 600 eV, mostly the GW potentials, a correction for Pulay stress, and 8 k-points, moved a quarter of a step off Γ. Its cations' order is the one in that cell whose pair correlations are nearest to a random alloy's. The learned potential PET-MAD searched for distortions from 34 shaken starts, and PBEsol relaxed its lowest 3 minima and went on from the lowest. As the cell repeats, its remaining Ca and Ti atoms form endless rows of sites under 4 Å apart. Each functional relaxed the atoms and the lattice itself, and went on downhill wherever a vibration at Γ was unstable, alone or with a strain, whose stiffness was taken from the learned potential. So only distortions with this cell's period were tried. Each other phase has its own search and relaxations, in a cell and on a k-mesh of its own. HSE06's energies are for the r²SCAN+rVV10 structures, as PBEsol's on a fine k-mesh plus the hybrid's change from it on a coarse one.", "definitions": "A formula unit is that of the undoped host, CaTiO₃, with its share of any added or missing atoms. Energies have no zero-point or thermal part, and no surfaces. A cell's framework is the bonds of the cations on Ti's sites, up to 1.3 times each one's mean length. The cell counts as its phase while it keeps most of the ideal framework's bonds, gains few others, and keeps roughly its shape, so it may be tilted, distorted, or rebuilt around a dopant. Coordinations are Hoppe's effective ones. Other compounds of these elements, which weren't tried, may lie lower.", "known_errors": ["These energies have no check against measurements for such oxides.", "In four cases, finer k-meshes moved these energies by up to 1.5 meV per formula unit (6% of that difference), and HSE06's by up to 4 meV (1% of that one).", "A doped cell is one arrangement, and not an average over them. So the arrangement, and the cell's shape, can decide the sign of a change, and of a trend with the share.", "The learned potential slightly favours polar forms. Of the first 135 cells that were searched again from another seed, two ended lower, by 1 and 4 meV per formula unit. "], "a_formula_unit_could_split_into": {"perovskite CaTiO₃": 0.25, "perovskite SrHfO₃": 0.75}, "its energy over the compounds into which it could split, in meV per formula unit": {"methods_agree_on_the_sign": "yes"}, "each_phase_in_r²SCAN+rVV10": {"perovskite": {"space_group": "P1", "a_b_c_A": [4.007, 4.036, 4.001], "volume_per_formula_unit_A3": 64.71, "mean_bond_A_and_coordination": {"Ca": [2.48, 6.2], "Sr": [2.682, 8.8], "Hf": [2.071, 6.0], "Ti": [1.951, 5.4]}, "framework's_bonds": {"ideal": 48, "lost": 0, "new": 0}, "largest_shift_from_an_ideal_site_A": 0.59, "HSE06_gap_eV": 4.7}, "perovskite CaTiO₃": {"space_group": "Pnma", "a_b_c_A": [3.813, 3.813, 3.802], "volume_per_formula_unit_A3": 55.25, "mean_bond_A_and_coordination": {"Ca": [2.462, 7.7], "Ti": [1.953, 6.0]}, "framework's_bonds": {"ideal": 24, "lost": 0, "new": 0}, "largest_shift_from_an_ideal_site_A": 0.44, "HSE06_gap_eV": 3.97}, "perovskite SrHfO₃": {"space_group": "Pnma", "a_b_c_A": [4.078, 4.078, 4.071], "volume_per_formula_unit_A3": 67.69, "mean_bond_A_and_coordination": {"Sr": [2.687, 8.2], "Hf": [2.078, 6.0]}, "framework's_bonds": {"ideal": 24, "lost": 0, "new": 0}, "largest_shift_from_an_ideal_site_A": 0.41, "HSE06_gap_eV": 5.86}}, "run_times": ["a search with the learned potential PET-MAD, 3 runs (20 to 40 atoms): 61 to 254 s each on 16 vCPUs (AMD EPYC).", "PBEsol permittivity and Born charges by perturbation theory in Quantum ESPRESSO (40 atoms): 3,586 s on 32 vCPUs (Intel Xeon).", "PBEsol forces on displaced atoms in Quantum ESPRESSO, 3 runs (40 atoms): 522 to 639 s each on 32 vCPUs (AMD EPYC, Intel Xeon)."]}